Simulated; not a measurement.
{"formula": "MgIr4Si6", "space_group": "I-42m", "property": "orbital make-up of the electronic states", "method": {"name": "r²SCAN, with Löwdin's projections of the states", "program": "our DFT code", "known_error": "In our tests on 61 crystals, our DFT code and VASP agreed within 0.05 eV on a centre and 1 point on a share nine times in ten, but another choice of orbitals often changes a share by 10 to 60% of itself, and typically moves a centre by 0.1 eV, or by 0.3 for an early metal's d and 0.7 for a metal's p."}, "notes": ["Our DFT code projects the states on free atoms' orbitals, made orthogonal by Löwdin's method, and our own script averages over energy, so counts and shares are approximate.", "A shell's centre is the mean energy of the middle 80% of its filled states, over all its element's atoms, and its marks are the means around their 10% and 90% points. Its count includes its share of the bonds, so a formally empty shell has one too.", "Energies are from the Fermi level, and states are counted down to −12 eV, or −17 for Si 3p. A shell may have gaps between its marks, so its centre is a mean and needn't be a level. Weight in a distant band can pull a mark far out, and the centre too.", "Densities of states are of both spins, and are converged to about 5%, except beside narrow peaks and in dips. Those at the Fermi level are averaged over about 0.1 eV, so beside a steep edge they take in its tail.", "The rest of the states lies in shells that aren't named, such as most elements' outer s, or in no orbital, as between the atoms. Most metals' empty p shells aren't projected on, so their neighbours' counts and shares take in part of that weight.", "These states are calculated without spin–orbit coupling, which would split Ir 5d."], "values": {"filled_shells": {"Ir 5d": {"electrons_per_atom": 8.1, "centre_eV": -4.22, "lower_mark_eV": -7.3, "upper_mark_eV": -2.1}, "Si 3p": {"electrons_per_atom": 2.7, "centre_eV": -4.5, "lower_mark_eV": -8.6, "upper_mark_eV": -1.3}}, "states_at_the_fermi_level_per_eV_per_atom": 0.11, "mean_states_per_eV_per_atom_in_ranges_from_the_fermi_level": {"−1.5 to 0 eV": 0.26, "−0.3 to 0 eV": 0.14, "0 to 0.3 eV": 0.11, "0 to 1.5 eV": 0.28}, "shares_at_the_fermi_level_percent": {"Si 3p": 50, "Ir 5d": 28, "the rest": 22}, "states_at_the_fermi_level_per_eV_per_atom_of_its_element": {"Ir 5d": 0.088, "Si 3p": 0.11}}, "structure": {"cell": {"a": 6.312, "c": 8.802}, "sites": [["Mg", "2a", 0, 0, 0], ["Ir", "8i", 0.1925, 0.1925, 0.4161], ["Si", "4c", 0, 0.5, 0], ["Si", "8i", 0.1561, 0.1561, 0.7012]], "relaxed_in": "r²SCAN", "starting_structure": "a guess, made by putting other elements into a known structure and scaling its cell"}, "ground_state": {"method": "r²SCAN", "program": "our DFT code", "energy_above_hull_meV_per_atom": 74, "magnetic_order": "none"}, "notes_on_the_results": {"notes": ["Within 1.5 eV of the Fermi level the density of states, per eV and atom and averaged over about 0.1 eV, is highest (0.47) at the upper end of that range. Within 1.5 eV of the Fermi level it is lowest (0.11) at +0.15 eV."]}, "run_times": {"this_property": ["Our DFT code, r²SCAN single point with density of states (11 atoms, 8×8×8 k-mesh, 15×15×15 k-mesh for the density of states): 40 s on 16 vCPUs (AMD EPYC)."]}}